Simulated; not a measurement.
{"formula": "V3SiS6", "space_group": "P6_3/mcm", "property": "Bader charges", "method": {"name": "r²SCAN, with Bader's analysis of the density", "program": "our DFT code", "known_error": "In our tests on over 100 crystals, our DFT code's and VASP's mean charges of an element differed by 0.01 e in the median, and by about 0.3 e at most, in perchlorates, where our DFT code's match a calculation with all the electrons."}, "notes": ["Sites are numbered by element in the order of the structure's list, and are given only where an element's atoms differ by 0.05 e or more.", "A Bader charge is not an oxidation state: in a salt it's usually smaller, and in an alloy it also counts how the atoms share the space.", "Our own script averages the atoms' charges, and gives any maximum of the density on a bond between two like atoms of a non-metal or metalloid to those atoms.", "The remaining notes are on the crystal's structure and ground state.", "A non-collinear magnetic order, of which none was calculated, may be lower.", "r²SCAN can choose the wrong magnetic order, or give one to a crystal that really has none."], "caution": "The crystal's structure or ground state is in some doubt; see the notes after the results.", "structure": {"cell": {"a": 5.651, "c": 11.859}, "sites": [["Si", "2b", 0, 0, 0], ["V", "2a", 0, 0, 0.25], ["V", "4c", "1/3", "2/3", 0.25], ["S", "12k", 0.3248, 0, 0.1247]], "relaxed_in": "r²SCAN", "starting_structure": "a guess, made by putting other elements into a known structure and scaling its cell"}, "values": {"mean_charges_e": {"V": 1.39, "Si": 2.03, "S": -1.03}, "charges_of_unlike_sites_e": {"V1": 1.45, "V2": 1.36}, "mean_basin_volumes_Å3": {"Si": 7.6, "V": 9.7, "S": 21.2}}, "ground_state": {"method": "r²SCAN", "program": "our DFT code", "energy_above_hull_meV_per_atom": 228, "magnetic_order": "antiferromagnetic"}, "notes_on_the_results": {"notes": ["The remaining notes are on the crystal's structure and ground state.", "Calculated moments can open a gap as narrow as this crystal's in one that is really a metal, as r²SCAN's do in TaSe₂, though a real gap may also be wider."]}, "run_times": {"this_property": ["Our DFT code, r²SCAN single point with Bader charges (20 atoms, 375 k-points, spin-polarised): 78 s on 16 vCPUs (AMD EPYC)."]}}